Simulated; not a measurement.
{"formula": "Ta2V3Pt", "space_group": "P6_3/mmc", "property": "orbital make-up of the electronic states", "method": {"name": "r²SCAN, with Löwdin's projections of the states", "program": "our DFT code", "known_error": "In our tests on 61 crystals, our DFT code and VASP agreed within 0.05 eV on a centre and 1 point on a share nine times in ten, but another choice of orbitals often changes a share by 10 to 60% of itself, and typically moves a centre by 0.1 eV, or by 0.3 for an early metal's d and 0.7 for a metal's p."}, "notes": ["Our DFT code projects the states on free atoms' orbitals, made orthogonal by Löwdin's method, and our own script averages over energy, so counts and shares are approximate.", "A shell's centre is the mean energy of the middle 80% of its filled states, over all its element's atoms, and its marks are the means around their 10% and 90% points. Its count includes its share of the bonds, so a formally empty shell has one too.", "Energies are from the Fermi level, and states are counted down to −12 eV, or −17 for Ta 5d and V 3d. A shell may have gaps between its marks, so its centre is a mean and needn't be a level. Weight in a distant band can pull a mark far out, and the centre too.", "Densities of states are of both spins, and are converged to about 5%, except beside narrow peaks and in dips. Those at the Fermi level are averaged over about 0.1 eV, so beside a steep edge they take in its tail.", "The rest of the states lies in shells that aren't named, such as most elements' outer s, or in no orbital, as between the atoms. Most metals' empty p shells aren't projected on, so their neighbours' counts and shares take in part of that weight.", "These states are calculated without spin–orbit coupling, which would split Pt 5d and Ta 5d."], "values": {"filled_shells": {"Ta 5d": {"electrons_per_atom": 4.0, "centre_eV": -2.16, "lower_mark_eV": -5.0, "upper_mark_eV": -0.6}, "V 3d": {"electrons_per_atom": 4.0, "centre_eV": -1.75, "lower_mark_eV": -4.4, "upper_mark_eV": -0.5}, "Pt 5d": {"electrons_per_atom": 8.7, "centre_eV": -4.92, "lower_mark_eV": -5.7, "upper_mark_eV": -2.6}}, "states_at_the_fermi_level_per_eV_per_atom": 0.8, "mean_states_per_eV_per_atom_in_ranges_from_the_fermi_level": {"−1.5 to 0 eV": 1.01, "−0.3 to 0 eV": 0.74, "0 to 0.3 eV": 0.95, "0 to 1.5 eV": 0.86}, "shares_at_the_fermi_level_percent": {"V 3d": 56, "Ta 5d": 28, "Pt 5d": 7, "the rest": 8}, "states_at_the_fermi_level_per_eV_per_atom_of_its_element": {"Ta 5d": 0.68, "V 3d": 0.9, "Pt 5d": 0.35}}, "structure": {"cell": {"a": 4.993, "c": 8.416}, "sites": [["Ta", "4f", "1/3", "2/3", 0.0595], ["V", "6h", 0.8254, 0.6508, 0.25], ["Pt", "2a", 0, 0, 0]], "relaxed_in": "r²SCAN", "starting_structure": "a guess, made by putting other elements into another crystal's structure, and relaxing or resizing it with learned potentials"}, "ground_state": {"method": "r²SCAN", "program": "our DFT code", "energy_above_hull_meV_per_atom": 0, "magnetic_order": "none"}, "notes_on_the_results": {"notes": ["Within 1.5 eV of the Fermi level the density of states, per eV and atom and averaged over about 0.1 eV, is highest (1.52) at the lower end of that range. Within 1.5 eV of the Fermi level it is lowest (0.31) at +1.20 eV."]}, "run_times": {"this_property": ["Our DFT code, r²SCAN single point with density of states (12 atoms, 320 k-points, 1,800-point k-mesh for the density of states): 17 s on 16 vCPUs (AMD EPYC)."]}}